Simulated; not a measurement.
{"property": "segregation of a dopant, solute or vacancy to a planar fault", "host": "BAs", "host_structure": "zinc-blende", "fault": "coherent twin boundary on (1 1 1)", "guest": "Fe on a site of B, neutral", "series": ["Guests on sites of B at the coherent twin boundary on (1 1 1) in zinc-blende BAs"], "definition": "A segregation energy is that of the cell with the guest at a site, less that with it at the reference, 7.3 Å from the fault's middle. A negative one means that the fault binds the guest. The twin is a rotated one, which keeps the crystal's polarity. The record is for this charge alone, which needn't be the stable one.", "method": "r²SCAN, with plane waves and PAW, in a fixed periodic cell of 288 sites, in which the faults lie 17 Å apart and the guest 11.7 Å from its images. The learned potential PET-MAD, which knows no charge, relaxed 24 starts, with the guest or its neighbours pushed off each site. r²SCAN relaxed every atom, from each ideal site, shaken and without symmetry. The plane waves faded out smoothly about a cutoff of 510 eV, with Gaussian smearing of 0.01 eV, and energies are taken to zero width. The k-mesh was 2×2×1, shifted off Γ. The DFT code's search for lower electronic states ran on each final structure, and included magnetic ones. HSE06 and PBEsol repeated the main sites as single points on r²SCAN's structures, at 390 and 390 eV. The structures were scaled by 0.997 for PBEsol, which brings the pure host to that functional's own volume. There is no spin–orbit coupling, and no vibration or temperature. Neighbours are listed out to 2.53 Å, or to 1.22 times the nearest one's distance if that is more.", "known_errors": "No segregation energy has been checked against a measurement. Wider or longer cells moved ten guests' energies by 0.003 eV (3%) on average, and at most by 0.019. A search with about three times the starts, and harder shakes, changed one of 32 cases drawn at random by over 0.01 eV: an interstitial H, by 0.08. None of those guests had a lone pair.", "doubts": ["Some of these results are doubtful; see the notes after them."], "segregation_energy_on_the_site_nearest_the_fault's_middle_eV": {"r2SCAN": 0.058, "HSE06": -0.112, "PBEsol": 0.082}, "agreement": "The methods disagree on the sign. They span 0.194, or 231% of their mean size.", "lowest_site_near_the_fault": {"height_ang": 1.74, "segregation_energy_eV": {"r2SCAN": -0.016, "HSE06": -0.042, "PBEsol": 0.004}}, "sites": [{"height_ang": -1.05, "segregation_energy_eV": {"r2SCAN": 0.058, "HSE06": -0.112, "PBEsol": 0.082}, "r2SCAN": {"without_the_guest": {"stacking": "hexagonal", "neighbours_ang": "3 As at 2.072, 1 As at 2.093", "bader_charge_e": 0.2}, "neighbours_ang": "3 As at 2.215, 1 As at 2.244", "move_off_the_site_ang": 0.05, "bader_charge_e": 0.35, "moment_muB": 1.01, "gap_on_a_mesh_that_misses_the_band_edges_eV": 0.53}}, {"height_ang": 1.74, "segregation_energy_eV": {"r2SCAN": -0.016, "HSE06": -0.042, "PBEsol": 0.004}, "r2SCAN": {"without_the_guest": {"stacking": "cubic", "neighbours_ang": "1 As at 2.068, 3 As at 2.073", "bader_charge_e": 0.21}, "neighbours_ang": "2 As at 2.214, 2 As at 2.226", "move_off_the_site_ang": 0.1, "bader_charge_e": 0.36, "moment_muB": 1.04, "gap_on_a_mesh_that_misses_the_band_edges_eV": 0.57}}, {"height_ang": -3.81, "segregation_energy_eV": {"r2SCAN": 0.071}, "r2SCAN": {"without_the_guest": {"stacking": "cubic", "neighbours_ang": "4 As at 2.071", "bader_charge_e": 0.21}, "neighbours_ang": "2 As at 2.207, 2 As at 2.220", "move_off_the_site_ang": 0.1, "bader_charge_e": 0.34, "moment_muB": 0.99, "gap_on_a_mesh_that_misses_the_band_edges_eV": 0.48}}, {"height_ang": 4.5, "segregation_energy_eV": {"r2SCAN": 0.015}, "r2SCAN": {"without_the_guest": {"stacking": "cubic", "neighbours_ang": "4 As at 2.072", "bader_charge_e": 0.21}, "neighbours_ang": "2 As at 2.210, 2 As at 2.221", "move_off_the_site_ang": 0.1, "bader_charge_e": 0.35, "moment_muB": 1.0, "gap_on_a_mesh_that_misses_the_band_edges_eV": 0.58}}, {"height_ang": -6.57, "segregation_energy_eV": {"r2SCAN": 0.004}, "r2SCAN": {"without_the_guest": {"stacking": "cubic", "neighbours_ang": "4 As at 2.072", "bader_charge_e": 0.21}, "neighbours_ang": "2 As at 2.210, 2 As at 2.221", "move_off_the_site_ang": 0.1, "bader_charge_e": 0.35, "moment_muB": 1.0, "gap_on_a_mesh_that_misses_the_band_edges_eV": 0.58}}, {"height_ang": 7.26, "role": "the reference", "stands_at_eV": 0.0, "r2SCAN": {"without_the_guest": {"stacking": "cubic", "neighbours_ang": "4 As at 2.072", "bader_charge_e": 0.21}, "neighbours_ang": "2 As at 2.210, 2 As at 2.221", "move_off_the_site_ang": 0.1, "bader_charge_e": 0.35, "moment_muB": 1.0, "gap_on_a_mesh_that_misses_the_band_edges_eV": 0.58}}], "change_in_the_fault's_energy_for_each_percent_of_those_sites_mJ_per_m2": {"about": "It's an estimate for dilute guests spread at random, with no segregation. One part sums the energies on the 4 atomic planes of B nearest the fault, and is uncertain by about 0.3, from the reference alone. The other is from the fault's own stress, as each per cent changes the lattice by +0.122%, taken as alike along all axes.", "r2SCAN": 3.5, "its_parts": {"from_the_sites": 2.1, "from_the_lattice": 1.4}}, "relaxation_volume_at_the_reference_from_the_cell's_pressure_r2SCAN_ang3": 10.0, "clean_fault_r2SCAN": {"energy_mJ_per_m2": 15.8, "expansion_along_the_normal_ang": 0.021, "volume_for_each_site_ang3": 13.71}, "perfect_crystal_r2SCAN": {"space_group": "F-43m (216)", "unstrained_cell_to_which_the_indices_refer": {"a_ang": 4.785, "b_ang": 4.785, "c_ang": 4.785, "alpha": 90.0, "beta": 90.0, "gamma": 90.0}, "bulk_modulus_at_fixed_shape_and_sites_GPa": 141, "unstrained_gap_eV": 1.38}, "structures_r2SCAN": {"about": "The atoms are those nearest the guest, in Å from it, with z along the fault's normal.", "cell_ang": [[10.15, -5.86, 0.0], [0.0, 11.72, 0.0], [0.0, 0.0, 33.19]], "at_a_height_of_-1.05_ang": ["Fe 0.000 0.000 0.000", "As -1.768 1.030 -0.842", "As 0.012 -2.049 -0.837", "As 1.785 1.027 -0.821", "As 0.030 0.009 2.244", "B -3.387 0.005 -0.052", "B -1.686 -2.942 -0.051", "B -1.687 2.946 -0.052", "B 1.711 -2.940 -0.051", "B 1.715 2.947 -0.047", "B 3.413 0.006 -0.047", "B -1.693 0.993 2.806", "B 0.018 -1.972 2.808", "B 1.735 0.996 2.817", "B 1.726 0.993 -2.866", "B 0.011 -1.982 -2.876", "B -1.710 0.997 -2.880"], "at_the_reference": ["Fe 0.000 0.000 0.000", "As -0.001 -2.024 -0.885", "As -0.002 0.160 2.205", "As 1.762 1.098 -0.788", "As -1.763 1.097 -0.787", "B -1.706 -2.883 -0.075", "B 1.705 -2.883 -0.075", "B 1.707 -0.886 2.744", "B -1.708 -0.886 2.745", "B 3.404 0.073 -0.056", "B -3.405 0.073 -0.056", "B 1.700 3.025 -0.052", "B -1.701 3.025 -0.052", "B -1.703 1.047 -2.849", "B 1.702 1.047 -2.850", "B -0.001 2.102 2.796", "B 0.000 -1.945 -2.913"]}, "notes_on_the_results": {"doubts": ["In HSE06 the largest moments at the main sites are 1.46, 3.5 and 3.51 μB, unlike r²SCAN's, so its energies are of another magnetic state."]}, "run_times": ["r²SCAN relaxation of the perfect crystal, in the DFT code (2 atoms): 7 s on 8 vCPUs (AMD EPYC).", "r²SCAN relaxation of a fault, with single points of it and of the perfect crystal, in the DFT code (24 atoms): 37 s on 16 vCPUs (AMD EPYC).", "a search of a guest's sites and forms on the learned potential PET-MAD (288 atoms): 162 s on 16 vCPUs (Intel Xeon).", "r²SCAN runs of the wide cell without a guest, in the DFT code, 2 runs (288 atoms): 71 to 150 s each on 16 vCPUs (AMD EPYC, Intel Xeon).", "r²SCAN relaxation and single point of a guest at one site, in the DFT code, 6 runs (288 atoms): 9,183 to 14,676 s each on 16 vCPUs (Intel Xeon).", "HSE06 single points on r²SCAN's structures, in the DFT code (288 atoms): 643 s on one H100.", "PBEsol search for the perfect crystal's volume, in the DFT code (2 atoms): 7 s on 8 vCPUs (AMD EPYC).", "PBEsol single points on r²SCAN's structures, in the DFT code, 3 runs (288 atoms): 869 to 1,397 s each on 16 vCPUs (Intel Xeon)."]}